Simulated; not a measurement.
{"material": "One layer of BN on one polar layer of α-In₂Se₃-type In₂Te₃, in both of its polarities", "series": ["One layer of a semiconductor on one of α-In₂Se₃-type In₂Te₃: the semiconductor, and with it the polar layer's strain changes", "One layer of BN on one polar layer: the polar layer, and with it that layer's strain changes"], "method": "Plane-wave PAW DFT in VASP, with static nuclei and a dipole correction, for a free-standing stack. It's relaxed in r²SCAN+rVV10 at 550 eV and 9×9 k-points, and again in each of rev-vdW-DF2 and optB86b-vdW, on that method's own lattice. The cell has √3×√3 of the semiconductor, on its own lattice, over 1×1 of the polar layer, which is strained to fit it. Their lattices are 30° apart. HSE06-D3(BJ) gives single points on the r²SCAN+rVV10 structures, at 450 eV and 6×6 k-points. Levels are generalised Kohn–Sham ones, on the mesh and the lines of symmetry, or for HSE06 on its mesh and at the main method's edges and valleys. Spin–orbit coupling is left out unless it's named, and starts with spin were tried in r²SCAN+rVV10. Each layer's type of structure is assumed, and it may never have been made in that form. In each polarity, every registry in which the layers share a threefold axis was roughly relaxed in rev-vdW-DF2, with the semiconductor as it is and turned by 60°, and all methods take the lowest. No lower symmetry was tried. The FFT grids are set by hand, so that compared runs share them, and VASP warns wherever one is under its accurate size.", "definitions": "The binding energy is against the layers alone on the same lattice, per area of one interface, and a spacing is between the facing planes of atoms. The potential's step is the electrostatic potential in the vacuum above less that below, and so is positive where the dipole points up. An electron's vacuum level is that much higher below than above. The polarisation is the dipole per area, which is ε₀ times the step. The moved electrons are those that cross the middle of a gap as the layers are put together. A layer's edge is its highest filled or lowest empty state that lies mostly on its atoms, and is null if under 70% of that state does, if it may be a nearly free state, if the filled and empty bands cross, or if none was among the calculated bands.", "known_errors": ["These junctions weren't checked against measurements. The polar layer's strain moves its band edges, and a real junction would have a moiré in its place.", "These methods' gaps, HSE06's included, are usually under a free layer's quasiparticle gap, so they can close the gap, and move charge across it, where a real junction wouldn't."], "layers_from_the_bottom": [{"layer": "α-In₂Se₃-type In₂Te₃", "structure": "of α-In₂Se₃'s type", "r²SCAN+rVV10": {"own_lattice_constant_A": 4.324, "strain_percent": 0.05, "size_of_its_own_step_V": 1.005}}, {"layer": "BN", "structure": "a flat honeycomb", "r²SCAN+rVV10": {"own_lattice_constant_A": 2.498, "strain_percent": 0.0, "size_of_its_own_step_V": 0.0}}], "polarities": {"its dipole towards the semiconductor, which lies on its fourfold side": {"rev-vdW-DF2's_rough_energy_in_each_registry_meV_per_A2": [0.0, 0.14, 0.55], "binding_energy_meV_per_A2": {"r²SCAN+rVV10": 13.28}, "spacing_A": {"r²SCAN+rVV10": 3.63, "rev-vdW-DF2": 3.58, "optB86b-vdW": 3.57}, "potential's_step_V": {"r²SCAN+rVV10": 1.156, "rev-vdW-DF2": 1.029, "optB86b-vdW": 1.046, "HSE06-D3(BJ)": 1.203}, "electrons_moved_up_to_the_semiconductor_1e12_per_cm2": {"r²SCAN+rVV10": [-5.5]}, "gap_eV": {"r²SCAN+rVV10": 1.008, "rev-vdW-DF2": 0.61, "rev-vdW-DF2 with spin–orbit coupling": 0.51, "optB86b-vdW": 0.638, "HSE06": 1.304}, "valence_and_conduction_edges_against_the_vacuum_above_eV": {"r²SCAN+rVV10": [-4.64, -3.632], "rev-vdW-DF2": [-4.599, -3.989], "rev-vdW-DF2 with spin–orbit coupling": [-4.466, -3.956], "optB86b-vdW": [-4.568, -3.929], "HSE06": [-4.769, -3.465]}, "their_places_in_the_common_cell's_folded_zone": {"r²SCAN+rVV10": ["0.29 of the way from Γ to M, with 100% and 0% on the layers from the bottom", "M, with 100% and 0% on the layers from the bottom"], "rev-vdW-DF2 with spin–orbit coupling": ["Γ, with 100% and 0% on the layers from the bottom", "Γ, with 99% and 1% on the layers from the bottom"], "HSE06": ["0.29 of the way from Γ to M, with 100% and 0% on the layers from the bottom", "Γ, with 99% and 1% on the layers from the bottom"]}, "alignment": {"r²SCAN+rVV10": "straddling, with the valence edge on the polar layer and the conduction edge on the polar layer", "rev-vdW-DF2": "straddling, with the valence edge on the polar layer and the conduction edge on the polar layer", "rev-vdW-DF2 with spin–orbit coupling": "straddling, with the valence edge on the polar layer and the conduction edge on the polar layer", "optB86b-vdW": "straddling, with the valence edge on the polar layer and the conduction edge on the polar layer", "HSE06": "straddling, with the valence edge on the polar layer and the conduction edge on the polar layer"}, "semiconductor's_valence_and_conduction_edges_over_the_polar_layer's_eV": {"r²SCAN+rVV10": [-1.471, null], "rev-vdW-DF2": [-1.456, 2.607], "rev-vdW-DF2 with spin–orbit coupling": [-1.536, null], "optB86b-vdW": [-1.461, 2.566], "HSE06": [-1.855, null]}, "semiconductor's_edges_against_the_vacuum_below_the_polar_layer_eV": {"r²SCAN+rVV10": [-7.267, null], "rev-vdW-DF2": [-7.085, -2.412], "rev-vdW-DF2 with spin–orbit coupling": [-6.998, null], "optB86b-vdW": [-7.075, -2.409], "HSE06": [-7.828, null]}}, "its dipole away from the semiconductor, which lies on its sixfold side": {"rev-vdW-DF2's_rough_energy_in_each_registry_meV_per_A2": [0.0, 0.11, 0.39], "binding_energy_meV_per_A2": {"r²SCAN+rVV10": 13.68}, "spacing_A": {"r²SCAN+rVV10": 3.62, "rev-vdW-DF2": 3.56, "optB86b-vdW": 3.55}, "potential's_step_V": {"r²SCAN+rVV10": -0.816, "rev-vdW-DF2": -0.612, "optB86b-vdW": -0.605, "HSE06-D3(BJ)": -0.835}, "electrons_moved_up_to_the_semiconductor_1e12_per_cm2": {"r²SCAN+rVV10": [-6.5]}, "gap_eV": {"r²SCAN+rVV10": 0.996, "rev-vdW-DF2": 0.613, "rev-vdW-DF2 with spin–orbit coupling": 0.514, "optB86b-vdW": 0.642, "HSE06": 1.304}, "valence_and_conduction_edges_against_the_vacuum_above_eV": {"r²SCAN+rVV10": [-5.609, -4.613], "rev-vdW-DF2": [-5.404, -4.791], "rev-vdW-DF2 with spin–orbit coupling": [-5.24, -4.726], "optB86b-vdW": [-5.376, -4.734], "HSE06": [-5.782, -4.478]}, "their_places_in_the_common_cell's_folded_zone": {"r²SCAN+rVV10": ["0.29 of the way from Γ to M, with 99% and 1% on the layers from the bottom", "M, with 100% and 0% on the layers from the bottom"], "rev-vdW-DF2 with spin–orbit coupling": ["Γ, with 99% and 1% on the layers from the bottom", "Γ, with 99% and 1% on the layers from the bottom"], "HSE06": ["0.29 of the way from Γ to M, with 99% and 1% on the layers from the bottom", "Γ, with 100% and 0% on the layers from the bottom"]}, "alignment": {"r²SCAN+rVV10": "straddling, with the valence edge on the polar layer and the conduction edge on the polar layer", "rev-vdW-DF2": "straddling, with the valence edge on the polar layer and the conduction edge on the polar layer", "rev-vdW-DF2 with spin–orbit coupling": "straddling, with the valence edge on the polar layer and the conduction edge on the polar layer", "optB86b-vdW": "straddling, with the valence edge on the polar layer and the conduction edge on the polar layer", "HSE06": "straddling, with the valence edge on the polar layer and the conduction edge on the polar layer"}, "semiconductor's_valence_and_conduction_edges_over_the_polar_layer's_eV": {"r²SCAN+rVV10": [null, 3.957], "rev-vdW-DF2": [-0.653, 3.403], "rev-vdW-DF2 with spin–orbit coupling": [null, null], "optB86b-vdW": [-0.651, null], "HSE06": [-0.843, 3.974]}, "semiconductor's_edges_against_the_vacuum_below_the_polar_layer_eV": {"r²SCAN+rVV10": [null, 0.16], "rev-vdW-DF2": [-5.445, -0.776], "rev-vdW-DF2 with spin–orbit coupling": [null, null], "optB86b-vdW": [-5.422, null], "HSE06": [-5.79, 0.331]}}}, "changes_as_the_dipole_turns_towards_the_semiconductor": {"energy_meV_per_A2": {"r²SCAN+rVV10": 0.4, "rev-vdW-DF2": 0.36, "optB86b-vdW": 0.31, "HSE06-D3(BJ)": 0.34}, "methods_agree_on_the_lower_polarity": "yes", "potential's_step_V": {"r²SCAN+rVV10": 1.972, "rev-vdW-DF2": 1.641, "optB86b-vdW": 1.651, "HSE06-D3(BJ)": 2.038}, "mean_electrostatic_potential_at_the_semiconductor's_atoms_over_the_polar_layer's_V": {"r²SCAN+rVV10": 0.968, "rev-vdW-DF2": 0.797, "rev-vdW-DF2 with spin–orbit coupling": 0.766, "optB86b-vdW": 0.802, "HSE06": 1.006}, "semiconductor's_valence_edge_over_the_polar_layer's_eV": {"rev-vdW-DF2": -0.803, "optB86b-vdW": -0.81, "HSE06": -1.012, "methods_agree_on_the_sign": "yes"}, "semiconductor's_conduction_edge_over_the_polar_layer's_eV": {"rev-vdW-DF2": -0.796}}, "r²SCAN+rVV10_structure_with_the_dipole_towards_the_semiconductor": {"cell_A": [[3.7468, -2.1632, 0.0], [3.7468, 2.1632, 0.0], [0.0, 0.0, 25.0]], "fractional_positions": {"Te": "0.3333 0.3333 0.2800; 0.6667 0.6667 0.4107; 0.3333 0.3333 0.5740", "In": "0.0000 0.0000 0.3386; 0.6667 0.6667 0.5195", "N": "0.3333 0.9999 0.7193; 0.6667 0.3333 0.7193; 0.9999 0.6667 0.7193", "B": "0.6667 0.0000 0.7192; 0.0000 0.3333 0.7192; 0.3333 0.6667 0.7192"}}, "run_times": ["r²SCAN+rVV10 relaxation in VASP, 5 runs (2 to 5 atoms): 38 to 259 s each on 8 vCPUs (AMD EPYC).", "rev-vdW-DF2 relaxation in VASP, 3 runs (2 to 5 atoms): 37 to 204 s each on 8 vCPUs (AMD EPYC).", "rev-vdW-DF2 relaxation in VASP, 8 runs (11 atoms): 199 to 320 s each on 16 vCPUs (AMD EPYC, Intel Xeon).", "r²SCAN+rVV10 relaxation in VASP, 2 runs (11 atoms): 825 to 826 s each on 16 vCPUs (AMD EPYC).", "r²SCAN+rVV10 single point and bands in VASP, 2 runs (11 atoms): 215 to 227 s each on 32 vCPUs (AMD EPYC, Intel Xeon).", "r²SCAN+rVV10 single points in VASP (6 atoms): 130 s on 16 vCPUs (Intel Xeon).", "rev-vdW-DF2 single point and bands in VASP, 2 runs (11 atoms): 173 to 225 s each on 32 vCPUs (AMD EPYC).", "rev-vdW-DF2 single point and bands with spin–orbit coupling in VASP, 2 runs (11 atoms): 524 to 894 s each on 32 vCPUs (AMD EPYC, Intel Xeon).", "rev-vdW-DF2 single points in VASP (6 atoms): 187 s on 8 vCPUs (Intel Xeon).", "optB86b-vdW relaxation in VASP, 3 runs (2 to 5 atoms): 58 to 114 s each on 8 vCPUs (AMD EPYC).", "optB86b-vdW relaxation in VASP, 2 runs (11 atoms): 258 to 264 s each on 16 vCPUs (AMD EPYC, Intel Xeon).", "optB86b-vdW single point and bands in VASP, 2 runs (11 atoms): 145 to 177 s each on 32 vCPUs (AMD EPYC).", "optB86b-vdW single points in VASP (6 atoms): 179 s on 8 vCPUs (Intel Xeon).", "r²SCAN+rVV10 single points with spin in VASP, 2 runs (11 atoms): 882 to 1,017 s each on 16 vCPUs (AMD EPYC, Intel Xeon).", "r²SCAN+rVV10 single points of the layers, together and alone, in VASP, 2 runs (11 atoms): 301 to 683 s each on 16 vCPUs (AMD EPYC).", "HSE06-D3(BJ) single point in VASP, 2 runs (11 atoms): 384 to 694 s each on 32 vCPUs (AMD EPYC)."]}